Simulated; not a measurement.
{"property": "segregation of a dopant, solute or vacancy to a planar fault", "host": "GaAs", "host_structure": "zinc-blende", "fault": "intrinsic stacking fault on (1 1 1)", "guest": "Zn on a site of Ga, at a charge of −1", "series": ["Guests on sites of Ga at the intrinsic stacking fault on (1 1 1) in zinc-blende GaAs"], "definition": "A segregation energy is that of the cell with the guest at a site, less that with it at the reference, 12.7 Å from the fault's middle. A negative one means that the fault binds the guest. The cell has a uniform background of opposite charge, and no free carriers. The record is for this charge alone, which needn't be the stable one. The fault is polar: in r²SCAN an electron's potential energy steps by −0.001 eV across it, as the height rises towards the cation face. So a negative guest lies 0.001 eV higher anywhere below the fault, until free carriers screen the step. Its energies are shifted to count from the crystal on the other side, with the repeated cell's own field taken out. Every method takes r²SCAN's step, so they agree more than they otherwise would.", "method": "r²SCAN, with plane waves and PAW, in a fixed periodic cell of 192 sites, in which the faults lie 26 Å apart and the guest 13.9 Å from its images. The learned potential PET-MAD, which knows no charge, relaxed 20 starts, with the guest or its neighbours pushed off each site. r²SCAN relaxed every atom, from each ideal site, shaken and without symmetry. The plane waves faded out smoothly about a cutoff of 390 eV, with Gaussian smearing of 0.01 eV, and energies are taken to zero width. The k-mesh was 2×2×1, shifted off Γ. The DFT code's search for lower electronic states ran on each final structure, and included magnetic ones. HSE06 and PBEsol repeated the main sites as single points on r²SCAN's structures, at 300 and 300 eV. The structures were scaled by 0.999 for PBEsol, which brings the pure host to that functional's own volume. There is no spin–orbit coupling, and no vibration or temperature. Neighbours are listed out to 2.99 Å, or to 1.22 times the nearest one's distance if that is more.", "known_errors": "No segregation energy has been checked against a measurement. Wider or longer cells moved ten guests' energies by 0.003 eV (3%) on average, and at most by 0.019. A search with about three times the starts, and harder shakes, changed one of 32 cases drawn at random by over 0.01 eV: an interstitial H, by 0.08. None of those guests had a lone pair.", "segregation_energy_on_the_site_nearest_the_fault's_middle_eV": {"r2SCAN": 0.013, "HSE06": 0.008, "PBEsol": 0.017}, "agreement": "A method is within 0.01 of zero, so the sign is unsure. They span 0.009, or 71% of their mean size.", "lowest_site_near_the_fault": {"height_ang": -2.88, "segregation_energy_eV": {"r2SCAN": 0.003, "HSE06": -0.002, "PBEsol": 0.006}}, "sites": [{"height_ang": 0.41, "segregation_energy_eV": {"r2SCAN": 0.013, "HSE06": 0.008, "PBEsol": 0.017}, "r2SCAN": {"without_the_guest": {"stacking": "hexagonal", "neighbours_ang": "3 As at 2.457, 1 As at 2.466", "bader_charge_e": 0.77}, "neighbours_ang": "3 As at 2.441, 1 As at 2.448", "move_off_the_site_ang": 0.0, "bader_charge_e": 0.59, "gap_on_a_mesh_that_misses_the_band_edges_eV": 1.57}}, {"height_ang": -2.88, "segregation_energy_eV": {"r2SCAN": 0.003, "HSE06": -0.002, "PBEsol": 0.006}, "r2SCAN": {"without_the_guest": {"stacking": "hexagonal", "neighbours_ang": "3 As at 2.456, 1 As at 2.466", "bader_charge_e": 0.77}, "neighbours_ang": "3 As at 2.437, 1 As at 2.449", "move_off_the_site_ang": 0.0, "bader_charge_e": 0.59, "gap_on_a_mesh_that_misses_the_band_edges_eV": 1.59}}, {"height_ang": 3.7, "segregation_energy_eV": {"r2SCAN": 0.013}, "r2SCAN": {"without_the_guest": {"stacking": "cubic", "neighbours_ang": "4 As at 2.454", "bader_charge_e": 0.77}, "neighbours_ang": "4 As at 2.437", "move_off_the_site_ang": 0.0, "bader_charge_e": 0.59, "gap_on_a_mesh_that_misses_the_band_edges_eV": 1.59}}, {"height_ang": 10.24, "segregation_energy_eV": {"r2SCAN": 0.0}, "r2SCAN": {"without_the_guest": {"stacking": "cubic", "neighbours_ang": "4 As at 2.454", "bader_charge_e": 0.77}, "neighbours_ang": "4 As at 2.435", "move_off_the_site_ang": 0.0, "bader_charge_e": 0.59, "gap_on_a_mesh_that_misses_the_band_edges_eV": 1.64}}, {"height_ang": -12.7, "role": "the reference", "stands_at_eV": 0.001, "r2SCAN": {"without_the_guest": {"stacking": "cubic", "neighbours_ang": "4 As at 2.454", "bader_charge_e": 0.77}, "neighbours_ang": "4 As at 2.435", "move_off_the_site_ang": 0.0, "bader_charge_e": 0.59, "gap_on_a_mesh_that_misses_the_band_edges_eV": 1.65}}], "clean_fault_r2SCAN": {"energy_mJ_per_m2": 52.8, "expansion_along_the_normal_ang": 0.035, "volume_for_each_site_ang3": 22.79}, "perfect_crystal_r2SCAN": {"space_group": "F-43m (216)", "unstrained_cell_to_which_the_indices_refer": {"a_ang": 5.668, "b_ang": 5.668, "c_ang": 5.668, "alpha": 90.0, "beta": 90.0, "gamma": 90.0}, "bulk_modulus_at_fixed_shape_and_sites_GPa": 72, "unstrained_gap_eV": 0.96}, "structures_r2SCAN": {"about": "The atoms are those nearest the guest, in Å from it, with z along the fault's normal.", "cell_ang": [[12.024, -6.942, 0.0], [0.0, 13.884, 0.0], [0.0, 0.0, 26.215]], "at_a_height_of_0.41_ang": ["Zn 0.000 0.000 0.000", "As -1.989 -1.149 -0.825", "As 0.000 2.298 -0.825", "As 1.990 -1.149 -0.825", "As 0.001 0.001 2.448", "Ga 1.973 3.471 -0.025", "Ga 3.992 -0.027 -0.025", "Ga 2.019 -3.444 -0.025", "Ga -2.020 -3.444 -0.026", "Ga -3.992 -0.027 -0.026", "Ga -1.974 3.471 -0.025", "Ga -1.976 -1.140 3.283", "Ga 0.001 2.284 3.283", "Ga 1.978 -1.141 3.283", "Ga -2.011 -1.161 -3.265", "Ga 0.001 2.324 -3.265", "Ga 2.012 -1.161 -3.265", "As 0.000 0.000 -4.099"], "at_the_reference": ["Zn 0.000 0.000 0.000", "As 1.988 1.148 -0.809", "As -0.001 -2.296 -0.809", "As -1.988 1.148 -0.809", "As 0.000 0.000 2.437", "Ga 2.016 1.164 -3.238", "Ga 0.000 -2.328 -3.238", "Ga -1.976 -1.141 3.271", "Ga 1.976 -1.141 3.271", "Ga 0.000 2.282 3.271", "Ga -2.017 1.164 -3.238", "Ga 2.017 3.445 -0.018", "Ga 3.992 0.025 -0.018", "Ga -1.974 -3.470 -0.018", "Ga 1.974 -3.469 -0.018", "Ga -3.992 0.025 -0.019", "Ga -2.018 3.444 -0.018"]}, "run_times": ["r²SCAN relaxation of the perfect crystal, in the DFT code (2 atoms): 9 s on 8 vCPUs (AMD EPYC).", "r²SCAN relaxation of a fault, with single points of it and of the perfect crystal, in the DFT code, 2 runs (16 to 28 atoms): 51 to 150 s each on 16 vCPUs (AMD EPYC).", "a search of a guest's sites and forms on the learned potential PET-MAD (192 atoms): 78 s on 16 vCPUs (AMD EPYC).", "r²SCAN runs of the wide cell without a guest, in the DFT code, 2 runs (192 atoms): 44 to 177 s each on 16 vCPUs (AMD EPYC).", "r²SCAN relaxation and single point of a guest at one site, in the DFT code, 5 runs (192 atoms): 606 to 785 s each on 16 vCPUs (AMD EPYC).", "HSE06 single points on r²SCAN's structures, in the DFT code (192 atoms): 77 s on one H100.", "PBEsol search for the perfect crystal's volume, in the DFT code (2 atoms): 3 s on 8 vCPUs (AMD EPYC).", "PBEsol single points on r²SCAN's structures, in the DFT code, 3 runs (192 atoms): 210 to 335 s each on 16 vCPUs (AMD EPYC)."]}